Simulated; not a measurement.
{"formula": "Ti2CuBi3", "space_group": "P-4m2", "property": "orbital make-up of the electronic states", "method": {"name": "r²SCAN, with Löwdin's projections of the states", "program": "our DFT code", "known_error": "In our tests on 61 crystals, our DFT code and VASP agreed within 0.05 eV on a centre and 1 point on a share nine times in ten, but another choice of orbitals often changes a share by 10 to 60% of itself, and typically moves a centre by 0.1 eV, or by 0.3 for an early metal's d and 0.7 for a metal's p."}, "notes": ["Our DFT code projects the states on free atoms' orbitals, made orthogonal by Löwdin's method, and our own script averages over energy, so counts and shares are approximate.", "A shell's centre is the mean energy of the middle 80% of its filled states, over all its element's atoms, and its marks are the means around their 10% and 90% points. Its count includes its share of the bonds, so a formally empty shell has one too.", "Energies are from the Fermi level, and states are counted down to −12 eV, or −17 for Ti 3d, Bi 6s and Bi 6p. A shell may have gaps between its marks, so its centre is a mean and needn't be a level. Weight in a distant band can pull a mark far out, and the centre too.", "Densities of states are of both spins, and are converged to about 5%, except beside narrow peaks and in dips. Those at the Fermi level are averaged over about 0.1 eV, so beside a steep edge they take in its tail.", "The rest of the states lies in shells that aren't named, such as most elements' outer s, or in no orbital, as between the atoms. Most metals' empty p shells aren't projected on, so their neighbours' counts and shares take in part of that weight.", "These states are calculated without spin–orbit coupling, which would split Bi 6p."], "caution": "The crystal's structure or ground state is in some doubt; see the notes after the results.", "structure": {"cell": {"a": 3.91, "c": 8.504}, "sites": [["Ti", "2g", 0, 0.5, 0.2605], ["Cu", "1a", 0, 0, 0], ["Bi", "1b", 0.5, 0.5, 0], ["Bi", "2g", 0, 0.5, 0.6296]], "relaxed_in": "r²SCAN", "starting_structure": "a guess, made by putting other elements into a known structure and scaling its cell"}, "values": {"filled_shells": {"Ti 3d": {"electrons_per_atom": 2.9, "centre_eV": -1.35, "lower_mark_eV": -4.6, "upper_mark_eV": -0.2}, "Cu 3d": {"electrons_per_atom": 9.7, "centre_eV": -2.92, "lower_mark_eV": -3.7, "upper_mark_eV": -2.0}, "Bi 6s": {"electrons_per_atom": 1.8, "centre_eV": -11.06, "lower_mark_eV": -12.3, "upper_mark_eV": -7.4}, "Bi 6p": {"electrons_per_atom": 3.6, "centre_eV": -2.85, "lower_mark_eV": -5.4, "upper_mark_eV": -0.8}}, "states_at_the_fermi_level_per_eV_per_atom": 0.67, "mean_states_per_eV_per_atom_in_ranges_from_the_fermi_level": {"−1.5 to 0 eV": 0.86, "−0.3 to 0 eV": 0.75, "0 to 0.3 eV": 0.63, "0 to 1.5 eV": 0.78}, "shares_at_the_fermi_level_percent": {"Ti 3d": 68, "Bi 6p": 20, "Cu 3d": 4, "Bi 6s": 1, "the rest": 8}, "states_at_the_fermi_level_per_eV_per_atom_of_its_element": {"Ti 3d": 1.37, "Cu 3d": 0.15, "Bi 6s": 0.009, "Bi 6p": 0.27}}, "ground_state": {"method": "r²SCAN", "program": "our DFT code", "energy_above_hull_meV_per_atom": 124, "magnetic_order": "ferromagnetic", "kind_of_order_is_decided_in_this_method": false}, "notes_on_the_results": {"notes": ["Within 1.5 eV of the Fermi level the density of states, per eV and atom and averaged over about 0.1 eV, is highest (1.28) at the upper end of that range. Within 1.5 eV of the Fermi level it is lowest (0.52) at +0.90 eV.", "The remaining notes are on the crystal's structure and ground state.", "The magnetic order is undecided, since the lowest states are too close to rank with confidence. DFT often gives a metal weak moments that the real one lacks, so this one's may not be real."]}, "run_times": {"this_property": ["Our DFT code, r²SCAN single point with density of states (6 atoms, 324 k-points, 2,312-point k-mesh for the density of states, spin-polarised): 42 s on 16 vCPUs (AMD EPYC)."]}}